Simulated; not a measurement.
{"series": "Competing phases: a (hkl) superlattice of rock-salt MgO and CaO, with 1 and 1 planes of cations in turn, stress-free", "what_changes": "the layers' plane", "about": "These values are gathered from the members' own records, and the series may have further members that aren't given here. A pair of members is compared in the methods that have both. The methods disagree on it if two put it in opposite orders, each by more than any stated margin, and it's otherwise too close to tell if one is within that margin. Signs are counted likewise. A percentage is null where the mean size is within the margin. Agreement between methods doesn't show that they're right.", "quantities": [{"quantity": "its energy over the compounds into which it could split, in meV per formula unit", "methods_and_checks": ["DFT in VASP at 0 K, in small ordered cells, from structures that the learned potential PET-MAD proposed. Each functional has its own relaxations, but for HSE06, which is on the r²SCAN+rVV10 structures. For such cells it has no check against measurements."], "members": [{"member": "(001)", "r²SCAN+rVV10": 359.8, "PBEsol": 298.4, "LDA": 314.5, "HSE06": 346.4}, {"member": "(110)", "r²SCAN+rVV10": 359.8, "PBEsol": 298.4, "LDA": 314.5, "HSE06": 346.4}, {"member": "(111)", "r²SCAN+rVV10": 188.6, "PBEsol": 156.2, "LDA": 158.1, "HSE06": 191.8}], "agreement": {"margin": 1.5, "all methods": {"on_each_member's_sign": {"agree": 3, "disagree": 0}, "on_each_pair's_order": {"agree": 2, "disagree": 0, "too_close_to_tell": 1}}, "PBEsol against r²SCAN+rVV10": {"on_each_member's_sign": {"agree": 3, "disagree": 0}, "on_each_pair's_order": {"agree": 2, "disagree": 0, "too_close_to_tell": 1}, "mean_difference": -51.7, "mean_absolute_difference_as_percent_of_the_mean_size": 17.1, "mean_absolute_difference_in_changes_between_members_as_percent_of_their_mean_size": 16.9}, "LDA against r²SCAN+rVV10": {"on_each_member's_sign": {"agree": 3, "disagree": 0}, "on_each_pair's_order": {"agree": 2, "disagree": 0, "too_close_to_tell": 1}, "mean_difference": -40.4, "mean_absolute_difference_as_percent_of_the_mean_size": 13.3, "mean_absolute_difference_in_changes_between_members_as_percent_of_their_mean_size": 8.6}, "HSE06 against r²SCAN+rVV10": {"on_each_member's_sign": {"agree": 3, "disagree": 0}, "on_each_pair's_order": {"agree": 2, "disagree": 0, "too_close_to_tell": 1}, "mean_difference": -7.87, "mean_absolute_difference_as_percent_of_the_mean_size": 3.3, "mean_absolute_difference_in_changes_between_members_as_percent_of_their_mean_size": 9.7}}}]}